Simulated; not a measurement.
{"material": "P6₃/mmc Re(0001) on Pbca PdS₂(001)", "family": "metals on semiconductors and insulators", "design": {"substrate": "PdS2", "film": "Re", "fit": 1}, "method": "One abrupt interface between two stoichiometric slabs in vacuum, at 0 K, with the film strained to the substrate. Indices are on the axes of each space group's standard setting. Each crystal was relaxed beforehand in r²SCAN+rVV10 in VASP. The learned potential PET-MAD ranked its faces and endings, and with D3 chose the arrangement, and but for magnetic metals and some other magnets set the film's thinning and inner displacements and each slab's far face, which DFT holds as they are. r²SCAN+rVV10 in our DFT code (PAW, 480 eV, dipole correction) relaxed up to 6 Å on each side of the interface, and the same atoms of each slab alone, for up to three pairs of endings. The values are those of the pair with the highest work of separation less the cost of its two cuts, which is the potential's less what the bare slabs gain in DFT. Band edges are those of the unstrained bulk crystals in HSE06, plus any spin–orbit shift from r²SCAN in VASP, lined up by the atoms' potentials in each slab's middle, and followed to the interface along any field there.", "check_against_measurements": {"summary": "The barriers were compared with published measurements on 249 pairs, whatever face was measured and with a pair's two barriers related by its measured gap, and were 0.45 eV off for electrons and 0.53 for holes (root mean square), with the largest misses on wide gaps. Their differences between two substrates under one metal beat predicting none, though for electrons only narrowly without the gaps of over 5 eV, but those between two metals on one substrate didn't: they were 0.44 eV off against 0.38, though 70% of those measured at 0.2 eV or more had the right sign. The works were compared with those of 62 pairs, mostly from liquid drops on ceramics or glass and then raised by 28% (the median by which the solid metals' calculated surface energies exceed their liquids' measured surface tensions), and were 0.76 J/m² too high on average, most of all on nitrides, SiC and diamond, and their differences were worse than predicting none (1.04 against 0.54 J/m²). The dipole is unchecked. Where two metals' barriers were calculated to differ by 0.65 eV or more, the measured difference was typically a third of that, so a ranking of metals is the calculation's, and may not hold in real contacts. The 25 electron barriers that were calculated at 0.6 eV or less, with 1.5 eV or more for holes, were 0.5 eV too low on average. About a fifth of the library was added after this comparison: most of its magnets, ordered alloys and semimetals, every crystal of over 24 atoms, and those with Pr, Nd or a noble gas. Eleven electron barriers with those metals, seven of them Cr's, were then 0.77 eV off, or 0.43 without Cr on BN, which was 2.2 eV too low. Three more were stopped unfinished.", "properties": {"electron barrier": {"bar": "missed, with an error in a change of substrate of 0.63 eV, against a bar of 0.40 and 1.31 for predicting no change", "least_change_taken_as_resolved": "0.65 eV"}, "hole barrier": {"bar": "missed, with an error in a change of substrate of 0.80 eV, against a bar of 0.40 and 1.71 for predicting no change", "least_change_taken_as_resolved": "0.8 eV"}}, "failed": {"a barrier's change between two metals on one substrate": "an error of 0.44 eV, against a bar of 0.40 and 0.38 for predicting no change", "work of separation": "an error in a change of 1.04 J/m², against a bar of 0.45 and 0.54 for predicting no change"}}, "known_limit": "Against measurements of liquid metals on crystals with a gap, this method's works of separation did worse than predicting no change. They are those of ideal, clean faces, and can be many times the measured ones, above all on diamond, SiC and nitrides.", "warnings": ["Nothing tests how far the two crystals would react in time, or whether this interface could be grown. Other faces, endings or oxygen contents can give very different values."], "caution": "Some of these results are doubtful; see the notes after them.", "substrate": {"formula": "PdS2", "space_group": "Pbca", "lattice_lengths_A": [5.48, 5.559, 7.543], "face": "(001)", "cells_in_the_ending": 1, "outer_planes_before_relaxing": "S₂, Pd₂ at 0.6 Å, S₂ at 1.2 Å", "on_the_relaxed_bare_face": "each element's outermost atom lies at a depth of 0.0 Å for S and 0.7 Å for Pd", "hse06_gap_eV": 0.91, "r2scan_rvv10_gap_without_spin_orbit_coupling_eV": 0.12, "spin_orbit_coupling_included": true, "bare_ionisation_energy_eV": 5.36, "bare_electron_affinity_eV": 4.45}, "film": {"formula": "Re", "space_group": "P6_3/mmc", "lattice_lengths_A": [2.751, 2.751, 4.448], "face": "(0001)", "cells_in_the_ending": 1, "outer_planes_before_relaxing": "Re, Re at 2.2 Å", "note": "The lattice lengths are the unstrained crystal's, and the bare levels the strained film's.", "bare_work_function_eV": 5.04}, "fit": "14 cells of Re(0001) on 3 of PdS₂(001), with [11-20] along [100], in 91.4 Å² and 192 atoms; the film is strained by +4.0% and −4.2% in the plane and +0.1% along its normal", "values": {"electron_barrier_eV": 0.53, "hole_barrier_eV": 0.37, "work_of_separation_J_per_m2": 2.2, "shortest_distance_across_A": 2.32, "interface_dipole_eV": 0.06}, "standard_errors": {"electron_barrier_eV": 0.2, "hole_barrier_eV": 0.2, "interface_dipole_eV": 0.2}, "definitions": {"electron_barrier_eV": "The substrate's conduction edge less the Fermi level.", "hole_barrier_eV": "The Fermi level less the substrate's valence edge.", "work_of_separation_J_per_m2": "The energy to part the interface into two relaxed slabs, with the film still strained.", "shortest_distance_across_A": "The shortest distance between an atom of the substrate and one of the film.", "interface_dipole_eV": "How far joining raises the film's levels against the substrate's, from where a common vacuum level puts them.", "standard_errors": "Rough allowances for tied endings, a field in a slab, charge in r²SCAN's bands or a semimetal's gap on the k-mesh. They aren't statistical, and leave out the method's own error."}, "search": ["the learned potential PET-MAD, with D3's dispersion, relaxed 32 placings, and has a work of separation of 2.34 J/m² for this one", "PdS₂ ends, before relaxing and in one cell of its face, in S₂, Pd₂ at 0.6 Å, S₂ at 1.2 Å", "Re ends, before relaxing and in one cell of its face, in Re, Re at 2.2 Å"], "other_endings": [], "bonding": "shortest distance across 2.32 Å (Re–S, the film's atom first); contacts within 1.17 times their covalent radii and 0.7 Å of both atoms' shortest: Re–S 19.7 per nm² at 2.32–2.52 Å, Re–Pd 14.2 per nm² at 2.75–3.00 Å", "structure": {"cell_A": [[5.48, 0.0, 0.0], [0.0, 16.677, 0.0], [0.0, 0.0, 48.0]], "symbols": "S S Pd Pd S S S S Pd Pd S S S S Pd Pd S S S S Pd Pd S S S S Pd Pd S S S S Pd Pd S S S S Pd Pd S S S S Pd Pd S S S S Pd Pd S S S S Pd Pd S S S S Pd Pd S S S S Pd Pd S S S S Pd Pd S S S S Pd Pd S S S S Pd Pd S S S S Pd Pd S S S S Pd Pd S S S S Pd Pd S S Re Re Re Re Re Re Re Re Re Re Re Re Re Re Re Re Re Re Re Re Re Re Re Re Re Re Re Re Re Re Re Re Re Re Re Re Re Re Re Re Re Re Re Re Re Re Re Re Re Re Re Re Re Re Re Re Re Re Re Re Re Re Re Re Re Re Re Re Re Re Re Re Re Re Re Re Re Re Re Re Re Re Re Re", "substrate_atoms": 108, "positions_from_the_learned_potential_A": [[4.91, 4.93, 7.37], [3.31, 2.15, 7.37], [2.75, 16.66, 8.02], [5.47, 2.76, 8.02], [0.58, 0.6, 8.61], [2.16, 3.38, 8.61], [3.32, 0.61, 11.12], [4.9, 3.39, 11.12], [0.0, 0.0, 11.72], [2.74, 2.78, 11.72], [2.17, 4.95, 12.34], [0.57, 2.17, 12.34], [4.91, 4.95, 14.88], [3.31, 2.17, 14.88], [2.74, 0.0, 15.5], [0.0, 2.78, 15.5], [0.57, 0.61, 16.11], [2.17, 3.39, 16.11], [3.31, 0.61, 18.65], [4.91, 3.39, 18.65], [0.0, 0.0, 19.27], [2.74, 2.78, 19.27], [2.17, 4.95, 19.88], [0.57, 2.17, 19.88], [4.91, 4.95, 22.42], [3.31, 2.17, 22.42], [2.76, 16.68, 23.1], [5.46, 2.78, 23.08], [0.57, 0.59, 23.68], [2.15, 3.38, 23.64], [3.35, 0.36, 25.84], [4.54, 3.22, 25.85], [4.71, 15.86, 27.29], [2.82, 2.24, 27.05], [1.78, 4.31, 27.83], [0.27, 1.78, 27.86], [4.91, 10.48, 7.37], [3.31, 7.71, 7.37], [2.75, 5.54, 8.02], [5.47, 8.32, 8.02], [0.58, 6.16, 8.61], [2.16, 8.94, 8.61], [3.32, 6.17, 11.12], [4.9, 8.95, 11.12], [0.0, 5.56, 11.72], [2.74, 8.34, 11.72], [2.17, 10.51, 12.34], [0.57, 7.73, 12.34], [4.91, 10.51, 14.88], [3.31, 7.73, 14.88], [2.74, 5.56, 15.5], [0.0, 8.34, 15.5], [0.57, 6.17, 16.11], [2.17, 8.95, 16.11], [3.31, 6.17, 18.65], [4.91, 8.95, 18.65], [0.0, 5.56, 19.27], [2.74, 8.34, 19.27], [2.17, 10.51, 19.88], [0.57, 7.73, 19.88], [4.91, 10.51, 22.42], [3.31, 7.73, 22.42], [2.75, 5.56, 23.07], [5.46, 8.34, 23.09], [0.57, 6.15, 23.66], [2.16, 8.94, 23.65], [3.34, 5.89, 25.87], [4.87, 8.78, 25.7], [5.18, 5.13, 26.96], [2.89, 7.96, 26.63], [2.49, 9.97, 27.74], [0.83, 7.25, 27.72], [4.91, 16.04, 7.37], [3.31, 13.27, 7.37], [2.75, 11.1, 8.02], [5.47, 13.88, 8.02], [0.58, 11.71, 8.61], [2.16, 14.5, 8.61], [3.32, 11.73, 11.12], [4.9, 14.51, 11.12], [0.0, 11.12, 11.72], [2.74, 13.9, 11.72], [2.17, 16.06, 12.34], [0.57, 13.29, 12.34], [4.91, 16.06, 14.88], [3.31, 13.29, 14.88], [2.74, 11.12, 15.5], [0.0, 13.9, 15.5], [0.57, 11.73, 16.11], [2.17, 14.51, 16.11], [3.31, 11.73, 18.65], [4.91, 14.51, 18.65], [0.0, 11.12, 19.27], [2.74, 13.9, 19.27], [2.17, 16.06, 19.88], [0.57, 13.29, 19.88], [4.91, 16.06, 22.42], [3.31, 13.29, 22.42], [2.76, 11.11, 23.03], [0.01, 13.9, 22.99], [0.62, 11.72, 23.58], [2.16, 14.49, 23.64], [3.95, 12.04, 25.79], [4.7, 13.94, 25.6], [0.19, 10.68, 26.69], [3.11, 13.51, 27.41], [1.68, 15.88, 27.93], [0.88, 12.54, 27.86], [1.51, 4.24, 40.63], [0.16, 3.43, 38.5], [1.5, 4.24, 36.24], [0.18, 3.43, 34.02], [1.49, 4.22, 31.76], [0.14, 3.48, 29.49], [2.68, 6.62, 40.63], [1.34, 5.81, 38.5], [2.68, 6.62, 36.24], [1.35, 5.81, 34.01], [2.68, 6.63, 31.75], [1.41, 5.86, 29.6], [3.86, 9.0, 40.63], [2.51, 8.2, 38.5], [3.85, 9.0, 36.24], [2.5, 8.2, 34.03], [3.84, 8.98, 31.77], [2.59, 8.2, 29.43], [4.25, 4.24, 40.63], [2.9, 3.43, 38.5], [4.24, 4.24, 36.24], [2.91, 3.44, 34.01], [4.27, 4.23, 31.78], [2.96, 3.4, 29.68], [5.42, 6.62, 40.63], [4.08, 5.81, 38.5], [5.42, 6.62, 36.24], [4.09, 5.82, 34.02], [5.43, 6.63, 31.75], [4.11, 5.81, 29.68], [1.12, 9.0, 40.63], [5.25, 8.2, 38.5], [1.11, 9.0, 36.24], [5.26, 8.2, 33.99], [1.12, 9.01, 31.7], [5.27, 8.23, 29.62], [2.29, 11.38, 40.63], [0.95, 10.58, 38.5], [2.28, 11.38, 36.24], [0.95, 10.56, 34.05], [2.3, 11.35, 31.81], [0.9, 10.6, 29.44], [3.47, 13.77, 40.63], [2.12, 12.96, 38.5], [3.46, 13.77, 36.24], [2.13, 12.95, 34.03], [3.47, 13.79, 31.88], [2.12, 12.94, 29.84], [5.03, 11.38, 40.63], [3.69, 10.58, 38.5], [5.02, 11.38, 36.24], [3.7, 10.57, 34.01], [5.05, 11.38, 31.8], [3.7, 10.58, 29.72], [0.73, 13.77, 40.63], [4.86, 12.96, 38.5], [0.72, 13.77, 36.24], [4.86, 12.95, 34.08], [0.7, 13.76, 31.86], [4.8, 12.96, 29.57], [1.9, 16.15, 40.63], [0.55, 15.34, 38.5], [1.89, 16.15, 36.24], [0.54, 15.36, 34.02], [1.87, 16.16, 31.79], [0.39, 15.29, 29.78], [3.08, 1.86, 40.63], [1.73, 1.05, 38.5], [3.07, 1.85, 36.24], [1.72, 1.07, 34.02], [3.04, 1.84, 31.79], [1.76, 1.02, 29.5], [4.64, 16.15, 40.63], [3.29, 15.34, 38.5], [4.63, 16.15, 36.24], [3.27, 15.37, 34.06], [4.58, 16.2, 31.83], [3.25, 15.29, 29.57], [0.34, 1.86, 40.63], [4.47, 1.05, 38.5], [0.33, 1.85, 36.24], [4.47, 1.08, 34.03], [0.32, 1.86, 31.68], [4.39, 1.01, 29.57]], "relaxed_positions_A": [[4.91, 4.93, 7.37], [3.31, 2.15, 7.37], [2.75, 16.66, 8.02], [5.47, 2.76, 8.02], [0.58, 0.6, 8.61], [2.16, 3.38, 8.61], [3.32, 0.61, 11.12], [4.9, 3.39, 11.12], [0.0, 0.0, 11.72], [2.74, 2.78, 11.72], [2.17, 4.95, 12.34], [0.57, 2.17, 12.34], [4.91, 4.95, 14.88], [3.31, 2.17, 14.88], [2.74, 0.0, 15.5], [0.0, 2.78, 15.5], [0.57, 0.61, 16.11], [2.17, 3.39, 16.11], [3.31, 0.61, 18.65], [4.91, 3.39, 18.65], [0.0, 0.0, 19.27], [2.74, 2.78, 19.27], [2.17, 4.95, 19.88], [0.57, 2.17, 19.88], [4.91, 4.95, 22.42], [3.31, 2.17, 22.42], [2.75, 16.68, 23.11], [5.47, 2.77, 23.04], [0.56, 0.6, 23.7], [2.13, 3.39, 23.61], [3.4, 0.51, 25.95], [4.21, 3.8, 25.92], [4.67, 15.93, 27.43], [2.97, 2.31, 27.33], [1.75, 4.28, 28.05], [0.17, 1.81, 28.03], [4.91, 10.48, 7.37], [3.31, 7.71, 7.37], [2.75, 5.54, 8.02], [5.47, 8.32, 8.02], [0.58, 6.16, 8.61], [2.16, 8.94, 8.61], [3.32, 6.17, 11.12], [4.9, 8.95, 11.12], [0.0, 5.56, 11.72], [2.74, 8.34, 11.72], [2.17, 10.51, 12.34], [0.57, 7.73, 12.34], [4.91, 10.51, 14.88], [3.31, 7.73, 14.88], [2.74, 5.56, 15.5], [0.0, 8.34, 15.5], [0.57, 6.17, 16.11], [2.17, 8.95, 16.11], [3.31, 6.17, 18.65], [4.91, 8.95, 18.65], [0.0, 5.56, 19.27], [2.74, 8.34, 19.27], [2.17, 10.51, 19.88], [0.57, 7.73, 19.88], [4.91, 10.51, 22.42], [3.31, 7.73, 22.42], [2.72, 5.56, 23.0], [5.47, 8.34, 23.11], [0.57, 6.15, 23.67], [2.18, 8.94, 23.68], [3.42, 5.74, 25.72], [4.94, 8.8, 25.72], [5.14, 5.35, 27.38], [3.2, 7.82, 26.92], [2.57, 9.91, 27.91], [0.94, 7.36, 27.95], [4.91, 16.04, 7.37], [3.31, 13.27, 7.37], [2.75, 11.1, 8.02], [5.47, 13.88, 8.02], [0.58, 11.71, 8.61], [2.16, 14.5, 8.61], [3.32, 11.73, 11.12], [4.9, 14.51, 11.12], [0.0, 11.12, 11.72], [2.74, 13.9, 11.72], [2.17, 16.06, 12.34], [0.57, 13.29, 12.34], [4.91, 16.06, 14.88], [3.31, 13.29, 14.88], [2.74, 11.12, 15.5], [0.0, 13.9, 15.5], [0.57, 11.73, 16.11], [2.17, 14.51, 16.11], [3.31, 11.73, 18.65], [4.91, 14.51, 18.65], [0.0, 11.12, 19.27], [2.74, 13.9, 19.27], [2.17, 16.06, 19.88], [0.57, 13.29, 19.88], [4.91, 16.06, 22.42], [3.31, 13.29, 22.42], [2.76, 11.11, 23.04], [0.01, 13.9, 23.01], [0.61, 11.72, 23.61], [2.16, 14.49, 23.67], [3.97, 12.05, 25.89], [4.66, 14.01, 25.76], [0.23, 10.7, 26.75], [3.13, 13.51, 27.53], [1.62, 15.88, 28.07], [0.9, 12.54, 28.01], [1.53, 4.27, 40.81], [0.19, 3.46, 38.68], [1.52, 4.27, 36.42], [0.16, 3.45, 34.23], [1.5, 4.25, 31.93], [0.11, 3.49, 29.69], [2.71, 6.65, 40.81], [1.36, 5.85, 38.68], [2.7, 6.65, 36.42], [1.33, 5.82, 34.25], [2.7, 6.65, 31.96], [1.37, 5.89, 29.79], [3.88, 9.03, 40.81], [2.54, 8.23, 38.68], [3.87, 9.03, 36.42], [2.5, 8.22, 34.26], [3.89, 9.01, 32.0], [2.6, 8.21, 29.65], [4.27, 4.27, 40.81], [2.93, 3.46, 38.68], [4.26, 4.27, 36.42], [2.89, 3.46, 34.23], [4.26, 4.26, 32.0], [2.95, 3.44, 29.89], [5.45, 6.65, 40.81], [4.1, 5.85, 38.68], [5.44, 6.65, 36.42], [4.07, 5.84, 34.23], [5.46, 6.64, 31.96], [4.08, 5.84, 29.9], [1.14, 9.03, 40.81], [5.28, 8.23, 38.68], [1.13, 9.03, 36.42], [5.25, 8.21, 34.23], [1.16, 9.03, 31.88], [5.31, 8.24, 29.86], [2.32, 11.42, 40.81], [0.97, 10.61, 38.68], [2.31, 11.42, 36.42], [0.93, 10.59, 34.27], [2.31, 11.37, 31.99], [0.92, 10.63, 29.53], [3.49, 13.8, 40.81], [2.14, 12.99, 38.68], [3.48, 13.8, 36.42], [2.1, 12.97, 34.23], [3.5, 13.82, 32.04], [2.11, 12.95, 30.02], [5.06, 11.42, 40.81], [3.71, 10.61, 38.68], [5.05, 11.42, 36.42], [3.68, 10.59, 34.22], [5.08, 11.42, 31.95], [3.71, 10.58, 29.93], [0.75, 13.8, 40.81], [4.88, 12.99, 38.68], [0.74, 13.8, 36.42], [4.84, 12.97, 34.27], [0.74, 13.79, 32.05], [4.8, 12.97, 29.7], [1.93, 16.18, 40.81], [0.58, 15.38, 38.68], [1.92, 16.18, 36.42], [0.53, 15.38, 34.22], [1.88, 16.19, 31.92], [0.38, 15.31, 29.95], [3.1, 1.89, 40.81], [1.75, 1.08, 38.68], [3.09, 1.89, 36.42], [1.7, 1.08, 34.24], [3.02, 1.88, 32.0], [1.72, 1.05, 29.63], [4.67, 16.18, 40.81], [3.32, 15.38, 38.68], [4.66, 16.18, 36.42], [3.27, 15.37, 34.25], [4.62, 16.22, 32.02], [3.21, 15.32, 29.73], [0.36, 1.89, 40.81], [4.49, 1.08, 38.68], [0.35, 1.89, 36.42], [4.44, 1.1, 34.21], [0.3, 1.89, 31.85], [4.35, 1.01, 29.8]], "largest_force_eV_per_A": 0.054}, "notes_on_the_results": {"warnings": ["The Fermi level has reached r²SCAN's own valence band, whose carriers hold it back, so the barriers are less sure. The edges are read just behind the relaxed atoms.", "The joined cell has rearranged, moving an atom of Pd in PdS₂ by 1.3 Å, and another search could end elsewhere.", "The crystals have begun to react or mix, and the values include that. These atoms have lost at least half of their shortest bonds to their own crystal, and are bonded to the other: 3 S of PdS₂ (from Pd to Re)."]}, "run_times": ["structure search with the learned potential PET-MAD and D3 (192 atoms): 352 s on 16 vCPUs (AMD EPYC).", "r²SCAN+rVV10 potentials and edges of a bulk crystal in our DFT code (12 atoms): 5 s on 16 vCPUs (AMD EPYC).", "HSE06 band edges of a bulk crystal in our DFT code (12 atoms): 8 s on 16 vCPUs (AMD EPYC).", "r²SCAN+rVV10 relaxation of a slab in our DFT code, 3 runs (84 to 192 atoms): 88 to 3,675 s each on 16 vCPUs (AMD EPYC).", "r²SCAN+rVV10 single point of a slab in our DFT code (192 atoms): 259 s on 60 vCPUs (Intel Xeon).", "r²SCAN+rVV10 single point of a slab in our DFT code, 2 runs (84 to 108 atoms): 67 to 79 s each on 16 vCPUs (AMD EPYC)."]}